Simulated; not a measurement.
{"formula": "Y2Sc2Ge2N", "space_group": "I4/mmm", "property": "magnetic ground state among collinear orders", "method": {"name": "r²SCAN", "program": "dft", "known_error": "On metals with no moment on V to Ni or in an f shell in our tests, it told rightly whether a magnet has a net moment or is an antiferromagnet in 4 of 7, gave moments to 7 of 18 that have no magnetic order, and made weak magnets' moments several times too large. Its competing phases and elements may have used any of our builds. Put on one zero, their energies agreed within 0.13 meV per atom in nine of ten, but about one magnetic run in fifty ended in another state."}, "notes": ["The moments are spins alone, and a site's is that within a sphere whose radius is about 0.4 of its atom's shortest bond.", "The polarisation is averaged over about 0.1 eV."], "caution": "Some of these results are doubtful; see the notes after them.", "structure": {"cell": {"a": 4.293, "c": 15.18}, "sites": [["Y", "4e", 0, 0, 0.1678], ["Sc", "4c", 0, 0.5, 0], ["Ge", "4e", 0, 0, 0.367], ["N", "2a", 0, 0, 0]], "relaxed_in": "r²SCAN", "starting_structure": "a guess, made by putting other elements into another crystal's structure, and relaxing or resizing it with learned potentials"}, "values": {"magnetic_order": "ferromagnetic", "kind_of_order_is_decided_in_this_method": false, "net_moment_μB_per_formula_unit": 0.84, "magnetisation_T": 0.07, "site_moments_μB": {"Y": 0.09, "Sc": 0.07}, "spin_polarisation_at_fermi_level_percent": 64, "list_of_orders": [{"order": "parallel spins", "energy_meV_per_magnetic_atom": 0}, {"order": "no moments", "energy_meV_per_magnetic_atom": 4.0}]}, "ground_state": {"method": "r²SCAN", "program": "dft", "energy_above_hull_meV_per_atom": 0}, "notes_on_the_results": {"notes": ["By their coarse meshes of k-points, the list's energies can be several meV off.", "The magnetic order is undecided, since the lowest states are too close to rank with confidence. One of them has no moments, and the values are for another. The pairs that N bridges at over 140° are Sc–N–Sc at 4.29 Å (180°); and Y–N–Y at 5.09 Å (180°). DFT often gives a metal weak moments that the real one lacks, so this one's may not be real.", "No state is clearly lower than this one, of those found from seven collinear starts. The list's distances and energies, per Y or Sc atom, are from rougher runs with fewer k-points, on the structure relaxed from parallel spins. With the two compared states relaxed and with the full k-points, the best other state lies 2.8 meV per Y or Sc atom higher. One rougher run, whose opposed spins are slight within the atomic spheres, ended 1.9 meV per Y or Sc atom above parallel spins, and isn't counted among the other states."]}}